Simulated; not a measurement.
{"formula": "CaNbF6", "space_group": "P-1", "property": "a calculation that gave no result", "of": {"calculation": "the phonons' Boltzmann equation", "settings": {"functional": "r2SCAN", "temperature": 300, "grain": 100}}, "method": {"name": "the phonons' Boltzmann equation, for the crystal as relaxed in r²SCAN", "program": "dft"}, "notes": ["The remaining notes are on the crystal's structure and ground state.", "The crystal's structure is within 0.1 Å of space group C2/m.", "r²SCAN can choose the wrong magnetic order, or give one to a crystal that really has none."], "caution": "Some of these results are doubtful; see the notes after them.", "structure": {"cell": {"a": 5.858, "b": 5.866, "c": 5.868, "alpha": 62.59, "beta": 62.58, "gamma": 62.62}, "sites": [["Ca", "1a", 0, 0, 0], ["Nb", "1h", 0.5, 0.5, 0.5], ["F", "2i", 0.2578, 0.7441, 0.2747], ["F", "2i", 0.2614, 0.2718, 0.7525], ["F", "2i", 0.2731, 0.7369, 0.7321]], "relaxed_in": "r²SCAN", "starting_structure": "a guess, made by putting other elements into another crystal's structure, and relaxing or resizing it with learned potentials"}, "ground_state": {"method": "r²SCAN", "program": "dft", "energy_above_hull_meV_per_atom": 28, "magnetic_order": "ferromagnetic", "kind_of_order_is_decided_in_this_method": false}, "notes_on_the_results": {"notes": ["The conductivity isn't settled, since the fitted force constants miss the harmonic forces by 8.0%, where the limit is 5%. That is a failure of the fit, which in a magnet or a metal can come of the electrons changing their state as the atoms move.", "The remaining notes are on the crystal's structure and ground state.", "The crystal's relaxation began in space group R-3 with 8 atoms in the primitive cell, and didn't keep that symmetry.", "The magnetic order is undecided, since the lowest states are too close to rank with confidence.", "The gap depends on the order: in r²SCAN and on the same k-points, another state, with opposed spins and no net moment, has a gap that is 0.05 eV wider.", "Without a U, the gap in r²SCAN of a compound with moments on an open d shell can be several times too narrow."]}, "run_times": {"this_calculation": ["Drawing of randomly displaced supercells: 2 s on 4 vCPUs (AMD EPYC).", "r²SCAN single point, 90 runs (spin-polarised): from 27 s (48 atoms, 6 k-points) to 3.4 min (80 atoms, 2×2×2 k-mesh) on 16 vCPUs, summing to 91 min.", "PBEsol+U single point, 4 runs (16 atoms, spin-polarised): from 10 s (24 k-points, light settings) to 23 s (36 k-points) on 4 vCPUs (AMD EPYC), summing to 56 s.", "PBEsol+U single point (8 atoms, 252 k-points, spin-polarised): 12 s on 16 vCPUs (AMD EPYC).", "PBEsol+U search for the lowest filling of the orbitals, 2 runs (16 atoms, 8 k-points, spin-polarised, light settings): 7 to 31 s each on 4 vCPUs (AMD EPYC).", "PBEsol+U relaxation, 2 runs (16 atoms, spin-polarised): 18 s (126 k-points, 2 steps) and 22 s (36 k-points, 11 steps) on 16 vCPUs (AMD EPYC).", "PBEsol+U single point with band energies, 2 runs (8 atoms, 252 k-points, spin-polarised): 14 s (bands at 229 k-points) and 16 s (bands at 88 k-points) on 16 vCPUs (AMD EPYC).", "PBEsol+U DFPT permittivity and Born charges with their ground state (8 atoms, 5×5×5 k-mesh, further k-points of its own for the field's response, spin-polarised): 71 s on 16 vCPUs (AMD EPYC).", "phono3py, harmonic phonons, after a fit of force constants to given forces (8 atoms, 1,331 q-points): 92 s on 16 vCPUs (AMD EPYC).", "Together these used 25 vCPU-hours."]}}